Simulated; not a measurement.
{"material": "Fd-3m YNi₂(111) on I4/mmm BaO₂(110)", "family": "metals on semiconductors and insulators", "design": {"substrate": "BaO2", "film": "YNi2", "fit": 1}, "method": "One abrupt interface between two stoichiometric slabs in vacuum, at 0 K, with the film strained to the substrate. Indices are on the axes of each space group's standard setting. Each crystal was relaxed beforehand in r²SCAN+rVV10 in VASP. The learned potential PET-MAD ranked its faces and endings, and with D3 chose the arrangement, and but for magnetic metals and some other magnets set the film's thinning and inner displacements and each slab's far face, which DFT holds as they are. r²SCAN+rVV10 in our DFT code (PAW, 480 eV, dipole correction) relaxed up to 6 Å on each side of the interface, and the same atoms of each slab alone, for up to three pairs of endings. The values are those of the pair with the highest work of separation less the cost of its two cuts, which is the potential's less what the bare slabs gain in DFT. Band edges are those of the unstrained bulk crystals in HSE06, plus any spin–orbit shift from r²SCAN in VASP, lined up by the atoms' potentials in each slab's middle, and followed to the interface along any field there.", "check_against_measurements": {"summary": "The barriers were compared with published measurements on 249 pairs, whatever face was measured and with a pair's two barriers related by its measured gap, and were 0.45 eV off for electrons and 0.53 for holes (root mean square), with the largest misses on wide gaps. Their differences between two substrates under one metal beat predicting none, though for electrons only narrowly without the gaps of over 5 eV, but those between two metals on one substrate didn't: they were 0.44 eV off against 0.38, though 70% of those measured at 0.2 eV or more had the right sign. The works were compared with those of 62 pairs, mostly from liquid drops on ceramics or glass and then raised by 28% (the median by which the solid metals' calculated surface energies exceed their liquids' measured surface tensions), and were 0.76 J/m² too high on average, most of all on nitrides, SiC and diamond, and their differences were worse than predicting none (1.04 against 0.54 J/m²). The dipole is unchecked. Where two metals' barriers were calculated to differ by 0.65 eV or more, the measured difference was typically a third of that, so a ranking of metals is the calculation's, and may not hold in real contacts. The 25 electron barriers that were calculated at 0.6 eV or less, with 1.5 eV or more for holes, were 0.5 eV too low on average. About a fifth of the library was added after this comparison: most of its magnets, ordered alloys and semimetals, every crystal of over 24 atoms, and those with Pr, Nd or a noble gas. Eleven electron barriers with those metals, seven of them Cr's, were then 0.77 eV off, or 0.43 without Cr on BN, which was 2.2 eV too low. Three more were stopped unfinished.", "properties": {"electron barrier": {"bar": "missed, with an error in a change of substrate of 0.63 eV, against a bar of 0.40 and 1.31 for predicting no change", "least_change_taken_as_resolved": "0.65 eV"}, "hole barrier": {"bar": "missed, with an error in a change of substrate of 0.80 eV, against a bar of 0.40 and 1.71 for predicting no change", "least_change_taken_as_resolved": "0.8 eV"}}, "failed": {"a barrier's change between two metals on one substrate": "an error of 0.44 eV, against a bar of 0.40 and 0.38 for predicting no change", "work of separation": "an error in a change of 1.04 J/m², against a bar of 0.45 and 0.54 for predicting no change"}}, "known_limit": "Against measurements of liquid metals on crystals with a gap, this method's works of separation did worse than predicting no change. They are those of ideal, clean faces, and can be many times the measured ones, above all on diamond, SiC and nitrides. Our DFT code often warns that a k-mesh, which is shifted off Γ, lacks the crystal's symmetry. For 107 bulk crystals with that warning, the HSE06 gaps were within 0.1 eV of VASP's. Its effect on the slabs is untested.", "warnings": ["Nothing tests how far the two crystals would react in time, or whether this interface could be grown. Other faces, endings or oxygen contents can give very different values."], "caution": "Some of these results are doubtful; see the notes after them.", "substrate": {"formula": "BaO2", "space_group": "I4/mmm", "lattice_lengths_A": [3.79, 3.79, 6.813], "face": "(110)", "cells_in_the_ending": 1, "outer_planes_before_relaxing": "BaO₂, BaO₂ at 2.7 Å", "on_the_relaxed_bare_face": "each element's outermost atom lies at a depth of 0.0 Å for O and 0.0 Å for Ba", "hse06_gap_eV": 3.86, "r2scan_rvv10_gap_without_spin_orbit_coupling_eV": 2.68, "spin_orbit_coupling_included": true, "bare_ionisation_energy_eV": 4.48, "bare_electron_affinity_eV": 0.62}, "film": {"formula": "YNi2", "space_group": "Fd-3m", "lattice_lengths_A": [7.101, 7.101, 7.101], "face": "(111)", "cells_in_the_ending": 1, "outer_planes_before_relaxing": "Ni, Y at 0.5 Å, Ni₃ at 2.0 Å", "on_the_relaxed_bare_face": "each element's outermost atom lies at a depth of 0.0 Å for Y and 0.7 Å for Ni", "note": "The lattice lengths are the unstrained crystal's, and the bare levels the strained film's.", "bare_work_function_eV": 3.61}, "fit": "5 cells of YNi₂(111) on 6 of BaO₂(110), with [1-21] along [3-3-1], in 109.6 Å² and 216 atoms; the film is strained by +4.0% and −3.5% in the plane and +0.1% along its normal", "values": {"electron_barrier_eV": 0.47, "hole_barrier_eV": 3.39, "work_of_separation_J_per_m2": 4.14, "shortest_distance_across_A": 1.75, "interface_dipole_eV": 2.52}, "standard_errors": {}, "definitions": {"electron_barrier_eV": "The substrate's conduction edge less the Fermi level.", "hole_barrier_eV": "The Fermi level less the substrate's valence edge.", "work_of_separation_J_per_m2": "The energy to part the interface into two relaxed slabs, with the film still strained.", "shortest_distance_across_A": "The shortest distance between an atom of the substrate and one of the film.", "interface_dipole_eV": "How far joining raises the film's levels against the substrate's, from where a common vacuum level puts them."}, "search": ["the learned potential PET-MAD, with D3's dispersion, relaxed 30 placings of 3 pairs of endings, and has a work of separation of 4.36 J/m² for this one", "BaO₂ ends, before relaxing and in one cell of its face, in BaO₂, BaO₂ at 2.7 Å", "YNi₂ ends, before relaxing and in one cell of its face, in Ni, Y at 0.5 Å, Ni₃ at 2.0 Å"], "other_endings": [], "bonding": "shortest distance across 1.75 Å (Ni–O, the film's atom first); contacts within 1.17 times their covalent radii and 0.7 Å of both atoms' shortest: Ni–O 4.6 per nm² at 1.75–1.90 Å, Y–O 13.7 per nm² at 2.16–2.50 Å", "structure": {"cell_A": [[2.295, 8.425, 0.0], [-13.003, 0.0, 0.0], [0.0, 0.0, 44.8]], "symbols": "Ba O O Ba O O Ba O O Ba O O Ba O O Ba O O Ba O O Ba O O Ba O O Ba O O Ba O O Ba O O Ba O O Ba O O Ba O O Ba O O Ba O O Ba O O Ba O O Ba O O Ba O O Ba O O Ba O O Ba O O Ba O O Ba O O Ba O O Ba O O Ba O O Ba O O Ba O O Ba O O Ba O O Ba O O Ba O O Ba O O Ba O O Ba O O Ba O O Ba O O Ba O O Ba O O Y Ni Ni Ni Y Ni Y Ni Ni Ni Y Ni Y Ni Ni Ni Y Ni Y Ni Ni Ni Y Ni Y Ni Ni Ni Y Ni Y Ni Ni Ni Y Ni Y Ni Ni Ni Y Ni Y Ni Ni Ni Y Ni Y Ni Ni Ni Y Ni Y Ni Ni Ni Y Ni Y Ni Ni Ni Y Ni Y Ni Ni Ni Y Ni Y Ni Ni Ni Y Ni Y Ni Ni Ni Y Ni Y Ni Ni Ni Y Ni", "substrate_atoms": 126, "positions_from_the_learned_potential_A": [[-9.69, 4.21, 7.12], [-6.43, 1.65, 7.13], [-7.59, 2.56, 7.13], [-7.01, 2.1, 9.77], [-9.1, 3.75, 9.73], [-4.92, 0.46, 9.74], [-8.67, 0.0, 12.45], [-6.43, 1.65, 12.45], [-7.6, 2.57, 12.45], [-7.01, 2.11, 15.13], [-9.1, 3.75, 15.13], [-4.92, 0.46, 15.13], [-8.67, 0.0, 17.81], [-6.43, 1.65, 17.81], [-7.6, 2.57, 17.81], [-7.0, 2.14, 20.41], [-9.14, 3.76, 20.45], [-4.91, 0.4, 20.57], [-8.3, 0.09, 23.14], [-4.99, 1.04, 25.09], [-7.44, 2.48, 22.9], [-10.71, 8.42, 7.12], [-7.45, 5.86, 7.13], [-8.61, 6.77, 7.13], [-8.03, 6.32, 9.77], [-10.12, 7.97, 9.73], [-5.94, 4.67, 9.74], [-9.69, 4.21, 12.45], [-7.45, 5.86, 12.45], [-8.62, 6.78, 12.45], [-8.03, 6.32, 15.13], [-10.12, 7.96, 15.13], [-5.94, 4.67, 15.13], [-9.69, 4.21, 17.81], [-7.45, 5.86, 17.81], [-8.62, 6.78, 17.81], [-7.98, 6.3, 20.4], [-10.1, 7.97, 20.55], [-5.91, 4.73, 20.62], [-9.42, 4.01, 23.11], [-7.26, 5.67, 23.76], [-8.23, 6.59, 23.12], [-5.35, 4.21, 7.12], [-2.09, 1.65, 7.13], [-3.26, 2.56, 7.13], [-2.68, 2.1, 9.77], [-4.77, 3.75, 9.73], [-0.58, 0.46, 9.74], [-4.33, 0.0, 12.45], [-2.09, 1.65, 12.45], [-3.26, 2.57, 12.45], [-2.68, 2.11, 15.13], [-4.77, 3.75, 15.13], [-0.59, 0.46, 15.13], [-4.33, 0.0, 17.81], [-2.09, 1.65, 17.81], [-3.26, 2.57, 17.81], [-2.72, 2.14, 20.48], [-4.75, 3.78, 20.65], [-0.56, 0.46, 20.76], [-1.65, 8.16, 23.02], [-1.56, 0.25, 24.94], [-3.02, 2.25, 23.16], [-6.37, 8.42, 7.12], [-3.11, 5.86, 7.13], [-4.28, 6.77, 7.13], [-3.7, 6.32, 9.77], [-5.79, 7.97, 9.73], [-1.6, 4.67, 9.74], [-5.35, 4.21, 12.45], [-3.11, 5.86, 12.45], [-4.28, 6.78, 12.45], [-3.7, 6.32, 15.13], [-5.79, 7.96, 15.13], [-1.61, 4.67, 15.13], [-5.35, 4.21, 17.81], [-3.11, 5.86, 17.81], [-4.28, 6.78, 17.81], [-3.71, 6.3, 20.44], [-5.8, 7.96, 20.49], [-1.58, 4.67, 20.62], [-5.35, 3.82, 23.4], [-2.29, 4.1, 25.28], [-3.93, 7.04, 23.72], [-1.02, 4.21, 7.12], [-10.76, 1.65, 7.13], [-11.93, 2.56, 7.13], [-11.35, 2.1, 9.77], [-0.44, 3.75, 9.73], [-9.25, 0.46, 9.74], [0.0, 0.0, 12.45], [-10.76, 1.65, 12.45], [-11.93, 2.57, 12.45], [-11.35, 2.11, 15.13], [-0.43, 3.75, 15.13], [-9.25, 0.46, 15.13], [0.0, 0.0, 17.81], [-10.76, 1.65, 17.81], [-11.93, 2.57, 17.81], [-11.33, 2.11, 20.38], [-0.42, 3.73, 20.49], [-9.28, 0.44, 20.57], [-10.34, 8.32, 23.2], [-10.06, 0.23, 25.12], [-11.63, 2.37, 23.71], [-2.04, 8.42, 7.12], [1.22, 5.86, 7.13], [0.06, 6.77, 7.13], [0.64, 6.32, 9.77], [-1.46, 7.97, 9.73], [-10.27, 4.67, 9.74], [-1.02, 4.21, 12.45], [1.22, 5.86, 12.45], [0.05, 6.78, 12.45], [0.64, 6.32, 15.13], [-1.45, 7.96, 15.13], [-10.27, 4.67, 15.13], [-1.02, 4.21, 17.81], [1.22, 5.86, 17.81], [0.05, 6.78, 17.81], [0.65, 6.29, 20.46], [-1.42, 7.93, 20.4], [-10.3, 4.68, 20.6], [-0.81, 3.92, 23.21], [-10.27, 5.9, 25.0], [0.21, 6.29, 23.38], [-9.33, 7.31, 37.68], [-0.53, 6.48, 36.18], [-11.16, 5.65, 36.16], [1.24, 8.16, 36.16], [-9.39, 7.32, 34.63], [0.88, 6.75, 34.14], [-10.09, 4.49, 33.64], [-10.72, 7.02, 32.11], [-8.34, 6.18, 32.11], [0.52, 5.34, 32.11], [-10.07, 4.5, 30.56], [-9.3, 7.3, 30.15], [1.0, 6.75, 29.31], [-7.86, 7.6, 28.22], [-10.16, 8.38, 28.13], [-9.64, 5.9, 28.2], [0.66, 6.54, 25.48], [-6.49, 8.34, 26.42], [-3.37, 0.57, 37.68], [-5.27, 8.16, 36.18], [-2.9, 7.34, 36.16], [-5.79, 1.42, 36.16], [-3.42, 0.58, 34.63], [-6.15, 0.01, 34.14], [-1.83, 6.18, 33.64], [-4.75, 0.28, 32.11], [-0.08, 7.87, 32.11], [-4.22, 7.02, 32.11], [-1.84, 6.14, 30.52], [-3.35, 0.51, 30.11], [-3.76, 8.42, 29.29], [-1.94, 0.77, 28.17], [-4.25, 1.57, 28.16], [-1.38, 7.44, 27.96], [-3.71, 7.59, 25.73], [-0.56, 0.81, 26.35], [0.15, 3.94, 37.68], [-4.05, 3.11, 36.18], [-1.67, 2.28, 36.16], [-2.28, 4.79, 36.16], [0.1, 3.95, 34.63], [-2.64, 3.38, 34.14], [-0.61, 1.12, 33.64], [-1.23, 3.65, 32.11], [-11.86, 2.81, 32.11], [-2.99, 1.97, 32.11], [-0.66, 1.18, 30.54], [0.16, 3.91, 30.12], [-2.51, 3.4, 28.93], [-11.4, 4.13, 28.16], [-0.6, 5.03, 28.11], [-0.08, 2.41, 28.06], [-2.92, 2.03, 25.34], [-10.17, 4.66, 26.35], [-8.11, 2.26, 37.68], [-12.31, 1.42, 36.18], [-9.93, 0.6, 36.16], [-10.54, 3.1, 36.16], [-8.17, 2.27, 34.63], [-10.9, 1.7, 34.14], [-6.57, 7.86, 33.64], [-9.49, 1.97, 32.11], [-7.12, 1.13, 32.11], [-11.25, 0.28, 32.11], [-6.55, 7.82, 30.59], [-8.1, 2.3, 30.19], [-10.8, 1.67, 29.41], [-6.74, 2.54, 28.23], [-9.09, 3.31, 28.03], [-8.41, 0.91, 28.32], [-11.14, 2.02, 25.78], [-5.5, 2.18, 26.42], [-4.59, 5.63, 37.68], [-8.79, 4.79, 36.18], [-6.41, 3.97, 36.16], [-7.02, 6.47, 36.16], [-4.65, 5.64, 34.63], [-7.38, 5.07, 34.14], [-5.35, 2.81, 33.64], [-5.98, 5.34, 32.11], [-3.6, 4.5, 32.11], [-7.74, 3.65, 32.11], [-5.28, 2.86, 30.51], [-4.61, 5.62, 30.07], [-7.26, 5.02, 29.15], [-3.27, 5.94, 28.13], [-5.53, 6.8, 27.99], [-4.98, 4.16, 27.9], [-8.23, 6.53, 25.57], [-1.94, 5.43, 26.34]], "relaxed_positions_A": [[-9.69, 4.21, 7.12], [-6.43, 1.65, 7.13], [-7.59, 2.56, 7.13], [-7.01, 2.1, 9.77], [-9.1, 3.75, 9.73], [-4.92, 0.46, 9.74], [-8.67, 0.0, 12.45], [-6.43, 1.65, 12.45], [-7.6, 2.57, 12.45], [-7.01, 2.11, 15.13], [-9.1, 3.75, 15.13], [-4.92, 0.46, 15.13], [-8.67, 0.0, 17.81], [-6.43, 1.65, 17.81], [-7.6, 2.57, 17.81], [-6.97, 2.16, 20.46], [-9.14, 3.74, 20.41], [-4.89, 0.39, 20.53], [-8.3, 0.09, 23.16], [-5.0, 1.03, 24.99], [-7.37, 2.49, 22.86], [-10.71, 8.42, 7.12], [-7.45, 5.86, 7.13], [-8.61, 6.77, 7.13], [-8.03, 6.32, 9.77], [-10.12, 7.97, 9.73], [-5.94, 4.67, 9.74], [-9.69, 4.21, 12.45], [-7.45, 5.86, 12.45], [-8.62, 6.78, 12.45], [-8.03, 6.32, 15.13], [-10.12, 7.96, 15.13], [-5.94, 4.67, 15.13], [-9.69, 4.21, 17.81], [-7.45, 5.86, 17.81], [-8.62, 6.78, 17.81], [-7.97, 6.3, 20.44], [-10.1, 7.97, 20.5], [-5.89, 4.72, 20.51], [-9.38, 4.01, 23.15], [-7.23, 5.68, 23.69], [-8.21, 6.58, 23.05], [-5.35, 4.21, 7.12], [-2.09, 1.65, 7.13], [-3.26, 2.56, 7.13], [-2.68, 2.1, 9.77], [-4.77, 3.75, 9.73], [-0.58, 0.46, 9.74], [-4.33, 0.0, 12.45], [-2.09, 1.65, 12.45], [-3.26, 2.57, 12.45], [-2.68, 2.11, 15.13], [-4.77, 3.75, 15.13], [-0.59, 0.46, 15.13], [-4.33, 0.0, 17.81], [-2.09, 1.65, 17.81], [-3.26, 2.57, 17.81], [-2.72, 2.15, 20.54], [-4.75, 3.8, 20.61], [-0.55, 0.45, 20.7], [-1.58, 8.13, 23.03], [-1.63, 0.2, 24.86], [-3.01, 2.21, 23.09], [-6.37, 8.42, 7.12], [-3.11, 5.86, 7.13], [-4.28, 6.77, 7.13], [-3.7, 6.32, 9.77], [-5.79, 7.97, 9.73], [-1.6, 4.67, 9.74], [-5.35, 4.21, 12.45], [-3.11, 5.86, 12.45], [-4.28, 6.78, 12.45], [-3.7, 6.32, 15.13], [-5.79, 7.96, 15.13], [-1.61, 4.67, 15.13], [-5.35, 4.21, 17.81], [-3.11, 5.86, 17.81], [-4.28, 6.78, 17.81], [-3.72, 6.31, 20.57], [-5.8, 7.96, 20.45], [-1.56, 4.67, 20.62], [-5.29, 3.83, 23.5], [-2.43, 4.11, 25.13], [-3.91, 7.01, 23.59], [-1.02, 4.21, 7.12], [-10.76, 1.65, 7.13], [-11.93, 2.56, 7.13], [-11.35, 2.1, 9.77], [-0.44, 3.75, 9.73], [-9.25, 0.46, 9.74], [0.0, 0.0, 12.45], [-10.76, 1.65, 12.45], [-11.93, 2.57, 12.45], [-11.35, 2.11, 15.13], [-0.43, 3.75, 15.13], [-9.25, 0.46, 15.13], [0.0, 0.0, 17.81], [-10.76, 1.65, 17.81], [-11.93, 2.57, 17.81], [-11.34, 2.11, 20.5], [-0.42, 3.73, 20.46], [-9.26, 0.44, 20.53], [-10.33, 8.24, 23.23], [-10.12, 0.19, 25.03], [-11.56, 2.33, 23.54], [-2.04, 8.42, 7.12], [1.22, 5.86, 7.13], [0.06, 6.77, 7.13], [0.64, 6.32, 9.77], [-1.46, 7.97, 9.73], [-10.27, 4.67, 9.74], [-1.02, 4.21, 12.45], [1.22, 5.86, 12.45], [0.05, 6.78, 12.45], [0.64, 6.32, 15.13], [-1.45, 7.96, 15.13], [-10.27, 4.67, 15.13], [-1.02, 4.21, 17.81], [1.22, 5.86, 17.81], [0.05, 6.78, 17.81], [0.66, 6.28, 20.55], [-1.43, 7.92, 20.36], [-10.28, 4.67, 20.57], [-0.76, 3.88, 23.25], [-10.26, 5.97, 24.95], [0.3, 6.25, 23.29], [-9.36, 7.28, 37.61], [-0.56, 6.45, 36.11], [-11.19, 5.62, 36.1], [1.21, 8.13, 36.09], [-9.42, 7.29, 34.56], [0.85, 6.72, 34.08], [-10.12, 4.46, 33.57], [-10.75, 6.99, 32.04], [-8.37, 6.15, 32.04], [0.5, 5.31, 32.04], [-10.07, 4.48, 30.5], [-9.34, 7.28, 30.05], [0.95, 6.71, 29.29], [-7.87, 7.59, 28.14], [-10.2, 8.36, 28.05], [-9.69, 5.91, 28.1], [0.67, 6.51, 25.47], [-6.46, 8.3, 26.32], [-3.4, 0.54, 37.61], [-5.3, 8.13, 36.11], [-2.92, 7.31, 36.1], [-5.82, 1.39, 36.09], [-3.45, 0.55, 34.56], [-6.18, -0.02, 34.08], [-1.86, 6.15, 33.57], [-4.78, 0.25, 32.04], [-0.11, 7.84, 32.04], [-4.25, 6.99, 32.04], [-1.87, 6.09, 30.49], [-3.38, 0.48, 30.02], [-3.76, 8.37, 29.27], [-1.97, 0.72, 28.09], [-4.3, 1.56, 28.08], [-1.4, 7.44, 27.9], [-3.69, 7.57, 25.66], [-0.57, 0.83, 26.25], [0.12, 3.91, 37.61], [-4.08, 3.08, 36.11], [-1.7, 2.25, 36.1], [-2.31, 4.76, 36.09], [0.07, 3.92, 34.56], [-2.67, 3.35, 34.08], [-0.64, 1.09, 33.57], [-1.26, 3.62, 32.04], [-11.89, 2.78, 32.04], [-3.02, 1.94, 32.04], [-0.69, 1.16, 30.5], [0.14, 3.9, 30.02], [-2.55, 3.33, 28.96], [-11.45, 4.13, 28.06], [-0.67, 5.02, 28.03], [-0.12, 2.42, 27.96], [-2.93, 2.01, 25.33], [-10.16, 4.59, 26.24], [-8.14, 2.23, 37.61], [-12.34, 1.39, 36.11], [-9.96, 0.56, 36.1], [-10.57, 3.07, 36.09], [-8.19, 2.24, 34.56], [-10.93, 1.67, 34.08], [-6.6, 7.83, 33.57], [-9.52, 1.94, 32.04], [-7.15, 1.1, 32.04], [-11.28, 0.25, 32.04], [-6.58, 7.78, 30.54], [-8.14, 2.27, 30.09], [-10.83, 1.65, 29.35], [-6.76, 2.52, 28.15], [-9.13, 3.26, 27.93], [-8.4, 0.86, 28.24], [-11.15, 1.98, 25.69], [-5.53, 2.19, 26.31], [-4.62, 5.6, 37.61], [-8.82, 4.76, 36.11], [-6.44, 3.94, 36.1], [-7.05, 6.44, 36.09], [-4.68, 5.61, 34.56], [-7.41, 5.04, 34.08], [-5.38, 2.78, 33.57], [-6.01, 5.31, 32.04], [-3.63, 4.47, 32.04], [-7.77, 3.62, 32.04], [-5.33, 2.83, 30.48], [-4.63, 5.58, 29.97], [-7.28, 5.01, 29.04], [-3.25, 5.88, 28.06], [-5.52, 6.77, 27.91], [-4.96, 4.12, 27.87], [-8.22, 6.51, 25.54], [-1.98, 5.42, 26.2]], "largest_force_eV_per_A": 0.039}, "notes_on_the_results": {"warnings": ["The joined cell has rearranged, moving an atom of O in BaO₂ by 2.7 Å and an atom of Y in YNi₂ by 1.9 Å, and another search could end elsewhere.", "The crystals have begun to react or mix, and the values include that. These atoms have lost at least half of their shortest bonds to their own crystal, and are bonded to the other: 5 O of BaO₂ (from O to Ni), 4 O of BaO₂ (from O to Y) and 2 Y of YNi₂ (from Ni to O).", "Alone, the slab of YNi₂ has rearranged, moving an atom of Y by 3.0 Å. Its bare levels are that slab's, and the work is measured against it."]}, "run_times": ["structure search with the learned potential PET-MAD and D3 (216 atoms): 852 s on 16 vCPUs (AMD EPYC).", "r²SCAN+rVV10 potentials and edges of a bulk crystal in our DFT code (3 atoms): 4 s on 16 vCPUs (Intel Xeon).", "HSE06 band edges of a bulk crystal in our DFT code (3 atoms): 8 s on 16 vCPUs (AMD EPYC).", "r²SCAN+rVV10 relaxation of a slab in our DFT code, 3 runs (90 to 216 atoms): 81 to 1,667 s each on 16 vCPUs (AMD EPYC).", "r²SCAN+rVV10 single point of a slab in our DFT code (216 atoms): 348 s on 60 vCPUs (Intel Xeon).", "r²SCAN+rVV10 single point of a slab in our DFT code, 2 runs (90 to 126 atoms): 87 to 187 s each on 16 vCPUs (AMD EPYC)."]}